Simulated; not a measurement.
{"series": "Wet etching by H₃O⁺ (hydrolysis), with 3 further water molecules: Si–Si bonds of a centre with OH in cages cut from silicon", "what_changes": "the site", "about": "These values are gathered from the members' own records, and the series may have further members that aren't given here. A pair of members is compared in the methods that have both. The methods disagree on it if two put it in opposite orders, each by more than any stated margin, and it's otherwise too close to tell if one is within that margin. Signs are counted likewise. A percentage is null where the mean size is within the margin. Agreement between methods doesn't show that they're right.", "quantities": [{"quantity": "the free-energy barrier at 25 °C, in kJ/mol, as the largest rise from the separate reactants, their complex or an intermediate", "methods_and_checks": ["Each cluster is a free molecule, whose name gives the bond that breaks after a dash, or as atoms 1 and 2 of its SMILES, and one step's rate isn't a film's etch rate. The functionals' values are def2-TZVPD single points by PySCF 2.15.1, in SMD water unless another continuum is named, on B3LYP-D4's structures, which a learned potential proposed, and with B3LYP-D4's vibrations. Any CCSD(T) is Psi4 1.11's DLPNO, with MP2's correction to the basis limit and ωB97M-V's solvation. The separate reactants are the cluster alone, and the etchant with its waters, each at 1 mol/L but for water, which is pure. Every method's barrier is along the path whose top is the lowest found by ωB97M-V, though it may start from a minimum beside that path, and every method's highest free energy is on that same path, which needn't be the lowest by the other methods. These calculations missed their check against measurements. ωB97M-V's barriers are 13 kJ/mol (17%) off on average for molecules in water, and order 49 of 53 clearly different pairs rightly, but its differences are about as far off as the measured ones are large. Against films' etch rates it's 27 kJ/mol (30%) off for Si, Ge and their compounds, and 44 (54%) too low for metals' oxides. It orders only 24 of 35 clear pairs of films rightly, and wrongly makes nitride faster than silica in dilute HF, and Ge slower than Si in H₂O₂.", "H₃O⁺ has to stay beside the bond, and one of its own few waters attacks, so its barrier is probably higher than in a bath. ", "Water's own path also runs in such a bath, so a barrier above water's doesn't mean that this etchant slows the step."], "members": [{"member": "Si(OH)–Si at a corner of a ten-atom cage cut from silicon and capped with H, as on a (111) face", "note": "Direct.", "PBE0-D3(BJ)": 155.7, "r²SCAN-D4": 152.0, "LC-ωPBE-D3(BJ)": 173.3, "ωB97M-V in C-PCM": 176.5}, {"member": "Si(OH)₂–Si on an edge of a ten-atom cage cut from silicon and capped with H, as on a (100) face", "note": "Direct.", "PBE0-D3(BJ)": 117.3, "r²SCAN-D4": 115.9, "LC-ωPBE-D3(BJ)": 135.7, "ωB97M-V in C-PCM": 141.3}]}, {"quantity": "the path's highest free energy above the separate reactants at 25 °C, in kJ/mol", "methods_and_checks": ["Each cluster is a free molecule, whose name gives the bond that breaks after a dash, or as atoms 1 and 2 of its SMILES, and one step's rate isn't a film's etch rate. The functionals' values are def2-TZVPD single points by PySCF 2.15.1, in SMD water unless another continuum is named, on B3LYP-D4's structures, which a learned potential proposed, and with B3LYP-D4's vibrations. Any CCSD(T) is Psi4 1.11's DLPNO, with MP2's correction to the basis limit and ωB97M-V's solvation. The separate reactants are the cluster alone, and the etchant with its waters, each at 1 mol/L but for water, which is pure. Every method's barrier is along the path whose top is the lowest found by ωB97M-V, though it may start from a minimum beside that path, and every method's highest free energy is on that same path, which needn't be the lowest by the other methods. These calculations missed their check against measurements. ωB97M-V's barriers are 13 kJ/mol (17%) off on average for molecules in water, and order 49 of 53 clearly different pairs rightly, but its differences are about as far off as the measured ones are large. Against films' etch rates it's 27 kJ/mol (30%) off for Si, Ge and their compounds, and 44 (54%) too low for metals' oxides. It orders only 24 of 35 clear pairs of films rightly, and wrongly makes nitride faster than silica in dilute HF, and Ge slower than Si in H₂O₂.", "H₃O⁺ has to stay beside the bond, and one of its own few waters attacks, so its barrier is probably higher than in a bath. ", "Water's own path also runs in such a bath, so a barrier above water's doesn't mean that this etchant slows the step."], "members": [{"member": "Si(OH)–Si at a corner of a ten-atom cage cut from silicon and capped with H, as on a (111) face", "PBE0-D3(BJ)": 155.7, "r²SCAN-D4": 152.0, "LC-ωPBE-D3(BJ)": 173.3, "ωB97M-V in C-PCM": 176.5}, {"member": "Si(OH)₂–Si on an edge of a ten-atom cage cut from silicon and capped with H, as on a (100) face", "PBE0-D3(BJ)": 117.3, "r²SCAN-D4": 115.9, "LC-ωPBE-D3(BJ)": 135.7, "ωB97M-V in C-PCM": 141.3}]}]}